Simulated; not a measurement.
{"material": "C2/c LuNbO₄(010) on Pnna GeAsSe(001)", "family": "junctions of semiconductors and insulators", "design": {"substrate": "GeAsSe", "film": "LuNbO4", "fit": 1}, "method": "One abrupt interface between two stoichiometric slabs in vacuum, at 0 K, with the film strained to the substrate. Indices are on the axes of each space group's standard setting. Each crystal was relaxed beforehand in r²SCAN+rVV10 in VASP. The learned potential PET-MAD ranked its faces and endings, and with D3 chose the arrangement, and but for magnetic metals and some other magnets set the film's thinning and inner displacements and each slab's far face, which DFT holds as they are. r²SCAN+rVV10 in our DFT code (PAW, 480 eV, dipole correction) relaxed up to 6 Å on each side of the interface, and the same atoms of each slab alone, for up to three pairs of endings. The values are those of the pair with the highest work of separation less the cost of its two cuts, which is the potential's less what the bare slabs gain in DFT. Band edges are those of the unstrained bulk crystals in HSE06, plus any spin–orbit shift from r²SCAN in VASP, lined up by the atoms' potentials in each slab's middle, and followed to the interface along any field there.", "check_against_measurements": {"summary": "The valence offsets were compared with published measurements on 103 pairs, whatever face was measured, and the conduction offsets on 40, many of them derived from measured gaps. They were 0.91 and 0.93 eV off (root mean square). Half of the valence offsets were within 0.38 eV, but 19 missed by over 1 eV, and the worst by 3.9 eV. Sorted afterwards, those with a face that is said to be made neutral by a partly filled plane, or with a warning of a field, did no better than predicting no change, and those with a gap of over 6 eV were about 1.2 eV off. The work and the dipole are unchecked. About a fifth of the library was added after this comparison: most of its magnets, ordered alloys and semimetals, every crystal of over 24 atoms, and those with Pr, Nd or a noble gas.", "properties": {"valence offset": {"bar": "missed, with a mean error in a change of 0.92 eV, against a bar of 0.35 and 1.76 for predicting no change", "least_change_taken_as_resolved": "0.95 eV"}, "conduction offset": {"bar": "missed, with a mean error in a change of 0.70 eV, against a bar of 0.35 and 1.42 for predicting no change", "least_change_taken_as_resolved": "0.95 eV"}}}, "known_limit": "Where our DFT code holds a lanthanide's 4f shell in the core, it uses pslibrary's PAW files with an added f projector. That projector was set by agreement with VASP, so a repeat in VASP isn't wholly independent.", "warnings": ["The 4f electrons of Lu are held in the core, as for a trivalent atom, by pslibrary's PAW files with an added f projector that was set by agreement with VASP.", "Nothing tests how far the two crystals would react in time, or whether this interface could be grown. Other faces, endings or oxygen contents can give very different values."], "substrate": {"formula": "GeAsSe", "space_group": "Pnna", "lattice_lengths_A": [5.091, 10.189, 11.843], "face": "(001)", "cells_in_the_ending": 1, "outer_planes_before_relaxing": "As₂Se₂, Ge₃ at 1.6 Å, Ge at 1.8 Å", "on_the_relaxed_bare_face": "each element's outermost atom lies at a depth of 0.0 Å for Se, 0.3 Å for As and 1.5 Å for Ge", "hse06_gap_eV": 2.28, "r2scan_rvv10_gap_without_spin_orbit_coupling_eV": 1.83, "spin_orbit_coupling_included": true, "bare_ionisation_energy_eV": 6.04, "bare_electron_affinity_eV": 3.76}, "film": {"formula": "LuNbO4", "space_group": "C2/c", "lattice_lengths_A": [6.954, 10.71, 5.019], "face": "(010)", "cells_in_the_ending": 1, "outer_planes_before_relaxing": "O₂, LuNb at 1.0 Å, O₂ at 1.9 Å, O₂ at 2.6 Å", "on_the_relaxed_bare_face": "each element's outermost atom lies at a depth of 0.0 Å for O, 1.0 Å for Nb and 1.0 Å for Lu", "note": "The lattice lengths are the unstrained crystal's, and the bare levels the strained film's.", "hse06_gap_eV": 5.2, "r2scan_rvv10_gap_without_spin_orbit_coupling_eV": 4.1, "spin_orbit_coupling_included": true, "bare_ionisation_energy_eV": 8.61, "bare_electron_affinity_eV": 3.41}, "fit": "2 cells of LuNbO₄(010) on 1 of GeAsSe(001), with [001] along [100], in 51.9 Å² and 144 atoms; the film is strained by +3.9% and −3.4% in the plane and −0.1% along its normal", "values": {"valence_offset_eV": -2.04, "conduction_offset_eV": 0.89, "work_of_separation_J_per_m2": 0.43, "shortest_distance_across_A": 3.03, "interface_dipole_eV": 0.53, "alignment": "straddling (type I), with the lower conduction edge in GeAsSe and the higher valence edge in GeAsSe"}, "standard_errors": {}, "definitions": {"valence_offset_eV": "The film's valence edge less the substrate's.", "conduction_offset_eV": "The film's conduction edge less the substrate's.", "work_of_separation_J_per_m2": "The energy to part the interface into two relaxed slabs, with the film still strained.", "shortest_distance_across_A": "The shortest distance between an atom of the substrate and one of the film.", "interface_dipole_eV": "How far joining raises the film's levels against the substrate's, from where a common vacuum level puts them."}, "search": ["the learned potential PET-MAD, with D3's dispersion, relaxed 32 placings, and has a work of separation of 0.39 J/m² for this one", "GeAsSe ends, before relaxing and in one cell of its face, in As₂Se₂, Ge₃ at 1.6 Å, Ge at 1.8 Å", "LuNbO₄ ends, before relaxing and in one cell of its face, in O₂, LuNb at 1.0 Å, O₂ at 1.9 Å, O₂ at 2.6 Å"], "other_endings": [], "bonding": "shortest distance across 3.03 Å (O–As, the film's atom first); contacts within 1.17 times their covalent radii and 0.7 Å of both atoms' shortest: Lu–Se 3.9 per nm² at 3.26 Å", "structure": {"cell_A": [[5.091, 0.0, 0.0], [0.0, 10.189, 0.0], [0.0, 0.0, 57.6]], "symbols": "Se Se As As Ge Ge Ge Ge As As Se Se Se Se As As Ge Ge Ge Ge As As Se Se Se Se As As Ge Ge Ge Ge As As Se Se Se Se As As Ge Ge Ge Ge As As Se Se O O Lu Nb O O O O Nb Lu O O O O Lu Nb O O O O Nb Lu O O O O Lu Nb O O O O Nb Lu O O O O Lu Nb O O O O Nb Lu O O O O Lu Nb O O O O Nb Lu O O O O Lu Nb O O O O Nb Lu O O O O Lu Nb O O O O Nb Lu O O O O Lu Nb O O O O Nb Lu O O", "substrate_atoms": 48, "positions_from_the_learned_potential_A": [[4.74, 1.58, 6.86], [2.9, 8.61, 6.86], [0.4, 5.96, 7.13], [2.15, 4.23, 7.13], [3.82, 10.19, 8.34], [1.52, 7.64, 8.53], [1.03, 2.56, 8.53], [3.82, 5.1, 8.74], [0.41, 9.31, 9.94], [2.15, 0.88, 9.93], [4.72, 3.49, 10.21], [2.92, 6.7, 10.21], [0.36, 6.69, 12.84], [2.18, 3.5, 12.84], [4.69, 0.87, 13.07], [2.95, 9.32, 13.07], [1.27, 5.09, 14.32], [3.6, 2.55, 14.5], [4.04, 7.64, 14.5], [1.27, 0.0, 14.67], [4.69, 4.22, 15.92], [2.95, 5.97, 15.92], [0.36, 8.6, 16.16], [2.18, 1.59, 16.16], [4.73, 1.59, 18.76], [2.91, 8.6, 18.76], [0.4, 5.97, 18.99], [2.15, 4.22, 18.99], [3.82, 0.0, 20.24], [1.5, 7.64, 20.42], [1.05, 2.55, 20.42], [3.82, 5.09, 20.59], [0.4, 9.32, 21.84], [2.15, 0.87, 21.84], [4.73, 3.5, 22.08], [2.91, 6.69, 22.08], [0.36, 6.67, 24.69], [2.18, 3.5, 24.69], [4.7, 0.86, 24.98], [2.94, 9.32, 24.98], [1.27, 5.08, 26.19], [3.61, 2.57, 26.36], [4.02, 7.6, 26.36], [1.27, 10.18, 26.58], [4.7, 4.21, 27.79], [2.93, 5.96, 27.78], [0.37, 8.54, 28.01], [2.18, 1.62, 28.02], [4.98, 8.67, 50.74], [2.64, 1.48, 50.74], [1.27, 10.17, 49.76], [3.81, 2.52, 49.79], [2.78, 8.93, 48.86], [4.85, 1.22, 48.87], [2.27, 1.26, 48.07], [0.27, 8.9, 48.07], [1.27, 2.53, 47.13], [3.82, 10.17, 47.1], [5.07, 1.61, 46.14], [2.57, 8.54, 46.14], [2.57, 0.88, 45.38], [5.07, 9.27, 45.38], [3.82, 2.53, 44.42], [1.27, 10.17, 44.37], [0.28, 1.25, 43.41], [2.28, 8.91, 43.41], [4.82, 8.91, 42.73], [2.82, 1.25, 42.73], [3.82, 10.17, 41.77], [1.28, 2.53, 41.72], [2.53, 9.27, 40.75], [0.02, 0.88, 40.76], [0.02, 8.53, 40.03], [2.53, 1.63, 40.03], [1.28, 10.17, 39.07], [3.82, 2.53, 39.02], [2.82, 8.89, 38.05], [4.82, 1.27, 38.05], [2.28, 1.27, 37.38], [0.28, 8.89, 37.38], [1.27, 2.53, 36.42], [3.82, 10.17, 36.37], [5.07, 1.63, 35.4], [2.57, 8.53, 35.4], [2.56, 0.9, 34.64], [5.08, 9.25, 34.64], [3.82, 7.63, 33.69], [1.27, 10.18, 33.65], [0.25, 1.24, 32.7], [2.29, 8.91, 32.7], [4.87, 8.85, 31.92], [2.76, 1.3, 31.93], [3.82, 10.18, 31.03], [1.27, 2.53, 30.99], [2.66, 9.13, 30.05], [4.96, 1.04, 30.05], [4.98, 3.57, 50.74], [2.64, 6.58, 50.74], [1.27, 5.08, 49.76], [3.81, 7.62, 49.79], [2.78, 3.83, 48.86], [4.85, 6.31, 48.87], [2.27, 6.35, 48.07], [0.27, 3.8, 48.07], [1.27, 7.62, 47.13], [3.82, 5.08, 47.1], [5.07, 6.7, 46.14], [2.57, 3.45, 46.14], [2.57, 5.98, 45.38], [5.07, 4.17, 45.38], [3.82, 7.62, 44.42], [1.27, 5.08, 44.37], [0.28, 6.34, 43.41], [2.28, 3.81, 43.41], [4.82, 3.81, 42.73], [2.82, 6.34, 42.73], [3.82, 5.08, 41.77], [1.28, 7.62, 41.72], [2.53, 4.18, 40.75], [0.02, 5.98, 40.76], [0.02, 3.43, 40.03], [2.53, 6.72, 40.03], [1.28, 5.08, 39.07], [3.82, 7.62, 39.02], [2.82, 3.8, 38.05], [4.82, 6.36, 38.05], [2.28, 6.36, 37.38], [0.28, 3.79, 37.38], [1.27, 7.62, 36.42], [3.82, 5.08, 36.37], [5.07, 6.72, 35.4], [2.57, 3.43, 35.4], [2.56, 6.0, 34.65], [5.08, 4.15, 34.66], [3.82, 2.53, 33.69], [1.27, 5.08, 33.66], [0.23, 6.32, 32.71], [2.31, 3.84, 32.71], [4.88, 3.74, 31.95], [2.75, 6.41, 31.95], [3.82, 5.08, 31.11], [1.28, 7.64, 30.99], [2.66, 4.07, 30.08], [4.98, 6.09, 30.08]], "relaxed_positions_A": [[4.74, 1.58, 6.86], [2.9, 8.61, 6.86], [0.4, 5.96, 7.13], [2.15, 4.23, 7.13], [3.82, 10.19, 8.34], [1.52, 7.64, 8.53], [1.03, 2.56, 8.53], [3.82, 5.1, 8.74], [0.41, 9.31, 9.94], [2.15, 0.88, 9.93], [4.72, 3.49, 10.21], [2.92, 6.7, 10.21], [0.36, 6.69, 12.84], [2.18, 3.5, 12.84], [4.69, 0.87, 13.07], [2.95, 9.32, 13.07], [1.27, 5.09, 14.32], [3.6, 2.55, 14.5], [4.04, 7.64, 14.5], [1.27, 0.0, 14.67], [4.69, 4.22, 15.92], [2.95, 5.97, 15.92], [0.36, 8.6, 16.16], [2.18, 1.59, 16.16], [4.73, 1.59, 18.76], [2.91, 8.6, 18.76], [0.4, 5.97, 18.99], [2.15, 4.22, 18.99], [3.82, 0.0, 20.24], [1.5, 7.64, 20.42], [1.05, 2.55, 20.42], [3.82, 5.09, 20.59], [0.4, 9.32, 21.84], [2.15, 0.87, 21.84], [4.73, 3.5, 22.08], [2.91, 6.69, 22.08], [0.36, 6.7, 24.67], [2.18, 3.47, 24.67], [4.7, 0.85, 25.0], [2.93, 9.32, 25.0], [1.27, 5.08, 26.14], [3.6, 2.56, 26.35], [4.03, 7.61, 26.35], [1.27, 10.18, 26.62], [4.71, 4.22, 27.75], [2.93, 5.95, 27.75], [0.38, 8.51, 28.02], [2.16, 1.66, 28.02], [4.98, 8.67, 50.71], [2.64, 1.48, 50.71], [1.27, 10.17, 49.73], [3.81, 2.53, 49.75], [2.78, 8.93, 48.83], [4.85, 1.22, 48.84], [2.27, 1.26, 48.04], [0.27, 8.9, 48.04], [1.27, 2.53, 47.1], [3.82, 10.17, 47.07], [5.07, 1.61, 46.11], [2.56, 8.55, 46.11], [2.56, 0.89, 45.35], [5.07, 9.27, 45.35], [3.82, 2.53, 44.39], [1.27, 10.17, 44.34], [0.27, 1.25, 43.37], [2.28, 8.91, 43.37], [4.82, 8.91, 42.7], [2.82, 1.25, 42.7], [3.82, 10.17, 41.74], [1.27, 2.53, 41.69], [2.53, 9.27, 40.72], [0.02, 0.89, 40.72], [0.02, 8.53, 40.0], [2.53, 1.63, 40.0], [1.27, 10.17, 39.04], [3.82, 2.53, 38.99], [2.82, 8.89, 38.02], [4.82, 1.27, 38.02], [2.28, 1.27, 37.35], [0.27, 8.89, 37.35], [1.27, 2.53, 36.38], [3.82, 10.17, 36.34], [5.07, 1.63, 35.37], [2.56, 8.53, 35.37], [2.57, 0.91, 34.64], [5.06, 9.25, 34.64], [3.81, 7.63, 33.67], [1.27, 10.18, 33.66], [0.27, 1.26, 32.71], [2.27, 8.9, 32.71], [4.86, 8.85, 31.93], [2.78, 1.31, 31.93], [3.82, 10.18, 31.02], [1.27, 2.52, 31.04], [2.65, 9.12, 30.08], [4.99, 1.04, 30.08], [4.98, 3.58, 50.71], [2.64, 6.58, 50.71], [1.27, 5.08, 49.73], [3.81, 7.62, 49.75], [2.78, 3.84, 48.83], [4.85, 6.31, 48.84], [2.27, 6.35, 48.04], [0.27, 3.8, 48.04], [1.27, 7.63, 47.1], [3.82, 5.08, 47.07], [5.07, 6.7, 46.11], [2.56, 3.45, 46.11], [2.56, 5.98, 45.35], [5.07, 4.18, 45.35], [3.82, 7.63, 44.39], [1.27, 5.08, 44.34], [0.27, 6.35, 43.37], [2.28, 3.82, 43.37], [4.82, 3.82, 42.7], [2.82, 6.35, 42.7], [3.82, 5.08, 41.74], [1.27, 7.63, 41.69], [2.53, 4.18, 40.72], [0.02, 5.98, 40.72], [0.02, 3.43, 40.0], [2.53, 6.72, 40.0], [1.27, 5.08, 39.04], [3.82, 7.63, 38.99], [2.82, 3.8, 38.02], [4.82, 6.36, 38.02], [2.28, 6.36, 37.35], [0.27, 3.8, 37.35], [1.27, 7.63, 36.38], [3.82, 5.08, 36.34], [5.07, 6.73, 35.37], [2.56, 3.43, 35.37], [2.57, 6.01, 34.65], [5.07, 4.15, 34.65], [3.82, 2.53, 33.67], [1.27, 5.08, 33.66], [0.25, 6.34, 32.72], [2.29, 3.82, 32.72], [4.87, 3.75, 31.96], [2.76, 6.42, 31.96], [3.82, 5.08, 31.1], [1.27, 7.64, 31.04], [2.64, 4.06, 30.11], [4.99, 6.1, 30.11]], "largest_force_eV_per_A": 0.037}, "run_times": ["structure search with the learned potential PET-MAD and D3 (144 atoms): 285 s on 16 vCPUs (AMD EPYC).", "r²SCAN+rVV10 potentials and edges of a bulk crystal in our DFT code (24 atoms): 32 s on 16 vCPUs (Intel Xeon).", "HSE06 band edges of a bulk crystal in our DFT code (24 atoms): 33 s on 60 vCPUs (Intel Xeon).", "r²SCAN+rVV10 potentials and edges of a bulk crystal in our DFT code (12 atoms): 8 s on 16 vCPUs (AMD EPYC).", "HSE06 band edges of a bulk crystal in our DFT code (12 atoms): 42 s on 16 vCPUs (AMD EPYC).", "r²SCAN+rVV10 relaxation of a slab in our DFT code, 2 runs (96 to 144 atoms): 473 to 2,280 s each on 16 vCPUs (AMD EPYC, Intel Xeon).", "r²SCAN+rVV10 single point of a slab in our DFT code, 2 runs (96 to 144 atoms): 87 to 515 s each on 16 vCPUs (AMD EPYC).", "r²SCAN+rVV10 relaxation of a slab in our DFT code (48 atoms): 55 s on 16 vCPUs (AMD EPYC).", "r²SCAN+rVV10 single point of a slab in our DFT code (48 atoms): 21 s on 16 vCPUs (AMD EPYC)."]}